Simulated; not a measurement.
{"formula": "Mg2MnNi3", "space_group": "P6_3/mmc", "property": "Bader charges", "method": {"name": "r²SCAN, with Bader's analysis of the density", "program": "our DFT code", "known_error": "In our tests on over 100 crystals, our DFT code's and VASP's mean charges of an element differed by 0.01 e in the median, and by about 0.3 e at most, in perchlorates, where our DFT code's match a calculation with all the electrons."}, "notes": ["A Bader charge is not an oxidation state: in a salt it's usually smaller, and in an alloy it also counts how the atoms share the space.", "Our own script averages the atoms' charges, and gives any maximum of the density on a bond between two like atoms of a non-metal or metalloid to those atoms.", "Electrons between the atoms, as in an electride, count as an atom's unless the density has a maximum there.", "The remaining notes are on the crystal's structure and ground state.", "r²SCAN can give a metal moments that are too large, or that the real one lacks, and can choose the wrong order."], "values": {"mean_charges_e": {"Mg": 1.57, "Mn": 0.03, "Ni": -1.06}, "mean_basin_volumes_Å3": {"Mg": 5.8, "Mn": 15.3, "Ni": 18.1}}, "structure": {"cell": {"a": 4.911, "c": 7.757}, "sites": [["Mg", "4f", "1/3", "2/3", 0.0673], ["Mn", "2a", 0, 0, 0], ["Ni", "6h", 0.8268, 0.6536, 0.25]], "relaxed_in": "r²SCAN", "starting_structure": "a guess, made by putting other elements into another crystal's structure, and relaxing or resizing it with learned potentials"}, "ground_state": {"method": "r²SCAN", "program": "our DFT code", "energy_above_hull_meV_per_atom": 0, "magnetic_order": "ferromagnetic"}, "run_times": {"this_property": ["Our DFT code, r²SCAN single point with Bader charges (12 atoms, 700 k-points, spin-polarised): 28 s on 16 vCPUs (AMD EPYC)."]}}